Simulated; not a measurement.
{"material": "P-4m2 CdZnTe₂(100) [zincblende (110)] on F-43m ErNiSb(110)", "family": "junctions of semiconductors and insulators", "design": {"substrate": "ErNiSb", "film": "CdZnTe2", "fit": 1}, "method": "One abrupt interface between two stoichiometric slabs in vacuum, at 0 K, with the film strained to the substrate. Indices are on the axes of each space group's standard setting. Each crystal was relaxed beforehand in r²SCAN+rVV10 in VASP. The learned potential PET-MAD ranked its faces and endings, and with D3 chose the arrangement, and but for magnetic metals and some other magnets set the film's thinning and inner displacements and each slab's far face, which DFT holds as they are. r²SCAN+rVV10 in our DFT code (PAW, 480 eV, dipole correction) relaxed up to 6 Å on each side of the interface, and the same atoms of each slab alone, for up to three pairs of endings. The values are those of the pair with the highest work of separation less the cost of its two cuts, which is the potential's less what the bare slabs gain in DFT. Band edges are those of the unstrained bulk crystals in HSE06, plus any spin–orbit shift from r²SCAN in VASP, lined up by the atoms' potentials in each slab's middle, and followed to the interface along any field there.", "check_against_measurements": {"summary": "The valence offsets were compared with published measurements on 103 pairs, whatever face was measured, and the conduction offsets on 40, many of them derived from measured gaps. They were 0.91 and 0.93 eV off (root mean square). Half of the valence offsets were within 0.38 eV, but 19 missed by over 1 eV, and the worst by 3.9 eV. Sorted afterwards, those with a face that is said to be made neutral by a partly filled plane, or with a warning of a field, did no better than predicting no change, and those with a gap of over 6 eV were about 1.2 eV off. The work and the dipole are unchecked. About a fifth of the library was added after this comparison: most of its magnets, ordered alloys and semimetals, every crystal of over 24 atoms, and those with Pr, Nd or a noble gas.", "properties": {"valence offset": {"bar": "missed, with a mean error in a change of 0.92 eV, against a bar of 0.35 and 1.76 for predicting no change", "least_change_taken_as_resolved": "0.95 eV"}, "conduction offset": {"bar": "missed, with a mean error in a change of 0.70 eV, against a bar of 0.35 and 1.42 for predicting no change", "least_change_taken_as_resolved": "0.95 eV"}}}, "known_limit": "Where our DFT code holds a lanthanide's 4f shell in the core, it uses pslibrary's PAW files with an added f projector. That projector was set by agreement with VASP, so a repeat in VASP isn't wholly independent.", "warnings": ["Under this face, CdZnTe₂'s ordered cell has planes with unlike shares of Cd and Zn, where a random alloy's are alike. So its bare levels and the values belong to this ordering and ending, and needn't be the alloy's.", "The 4f electrons of Er are held in the core, as for a trivalent atom, by pslibrary's PAW files with an added f projector that was set by agreement with VASP.", "CdZnTe₂ is a small ordered cell, which stands for a crystal whose mixed atoms are usually disordered. Its gap and band edges may differ from a random one's by a few tenths of an eV.", "Nothing tests how far the two crystals would react in time, or whether this interface could be grown. Other faces, endings or oxygen contents can give very different values."], "caution": "Some of these results are doubtful; see the notes after them.", "substrate": {"formula": "ErNiSb", "space_group": "F-43m", "lattice_lengths_A": [6.252, 6.252, 6.252], "face": "(110)", "cells_in_the_ending": 1, "outer_planes_before_relaxing": "ErNiSb, ErNiSb at 2.2 Å", "on_the_relaxed_bare_face": "each element's outermost atom lies at a depth of 0.0 Å for Sb, 0.1 Å for Er and 0.3 Å for Ni", "hse06_gap_eV": 0.4, "r2scan_rvv10_gap_without_spin_orbit_coupling_eV": 0.38, "spin_orbit_coupling_included": true, "bare_ionisation_energy_eV": 3.91, "bare_electron_affinity_eV": 3.51}, "film": {"formula": "CdZnTe2", "space_group": "P-4m2", "lattice_lengths_A": [4.431, 4.431, 6.381], "face": "(100)", "cells_in_the_ending": 1, "outer_planes_before_relaxing": "ZnTe, CdTe at 2.2 Å", "on_the_relaxed_bare_face": "each element's outermost atom lies at a depth of 0.0 Å for Te, 0.8 Å for Zn and 2.4 Å for Cd", "note": "The lattice lengths are the unstrained crystal's, and the bare levels the strained film's.", "hse06_gap_eV": 1.53, "r2scan_rvv10_gap_without_spin_orbit_coupling_eV": 1.36, "spin_orbit_coupling_included": true, "bare_ionisation_energy_eV": 5.41, "bare_electron_affinity_eV": 3.88}, "fit": "1 cell of CdZnTe₂(100) on 1 of ErNiSb(110), with [010] along [1-10], in 27.6 Å² and 50 atoms; the film is strained by −0.2% and −2.0% in the plane and +1.2% along its normal", "values": {"valence_offset_eV": -1.23, "conduction_offset_eV": -0.1, "work_of_separation_J_per_m2": 1.61, "shortest_distance_across_A": 2.65, "interface_dipole_eV": 0.28, "alignment": "between types I and II, as the two conduction edges are nearly level"}, "standard_errors": {"valence_offset_eV": 0.2, "conduction_offset_eV": 0.2, "interface_dipole_eV": 0.21, "shortest_distance_across_A": 0.02}, "definitions": {"valence_offset_eV": "The film's valence edge less the substrate's.", "conduction_offset_eV": "The film's conduction edge less the substrate's.", "work_of_separation_J_per_m2": "The energy to part the interface into two relaxed slabs, with the film still strained.", "shortest_distance_across_A": "The shortest distance between an atom of the substrate and one of the film.", "interface_dipole_eV": "How far joining raises the film's levels against the substrate's, from where a common vacuum level puts them.", "standard_errors": "Rough allowances for tied endings, a field in a slab, charge in r²SCAN's bands or a semimetal's gap on the k-mesh. They aren't statistical, and leave out the method's own error."}, "search": ["the learned potential PET-MAD, with D3's dispersion, relaxed 32 placings of 2 pairs of endings, and has a work of separation of 1.59 J/m² for this one", "ErNiSb ends, before relaxing and in one cell of its face, in ErNiSb, ErNiSb at 2.2 Å", "CdZnTe₂ ends, before relaxing and in one cell of its face, in ZnTe, CdTe at 2.2 Å", "CdZnTe₂'s indices are on its ordered cell's axes, and its (100) is the (110) face of its parent zincblende", "the potential has no spin, and was given Y in place of Er"], "other_endings": ["in the same DFT with CdZnTe₂ ending in CdTe, ZnTe at 2.2 Å, which ranks 0.00 J/m² behind: valence offset −1.25 eV, conduction offset −0.12 eV, dipole +0.14 eV and work of separation 1.61 J/m², with a bare ionisation energy of 5.30 eV for CdZnTe₂ and Te–Ni nearest across (its joined cell's furthest atom, of Te, moved 0.25 Å; less sure, for charge in r²SCAN's own bands)", "another pair of endings ties with the first, in this ranking or in the potential's alone, so its values could have come first"], "bonding": "shortest distance across 2.65 Å (Zn–Sb, the film's atom first); contacts within 1.17 times their covalent radii and 0.7 Å of both atoms' shortest: Zn–Sb 3.6 per nm² at 2.65 Å, Te–Ni 3.6 per nm² at 2.67 Å, Zn–Er 3.6 per nm² at 2.93 Å, Te–Er 7.2 per nm² at 3.11 Å", "structure": {"cell_A": [[4.421, 0.0, 0.0], [0.0, 6.252, 0.0], [0.0, 0.0, 56.0]], "symbols": "Er Ni Sb Er Ni Sb Er Ni Sb Er Ni Sb Er Ni Sb Er Ni Sb Er Ni Sb Er Ni Sb Er Ni Sb Er Ni Sb Cd Te Zn Te Cd Te Zn Te Cd Te Zn Te Cd Te Zn Te Cd Te Zn Te", "substrate_atoms": 30, "positions_from_the_learned_potential_A": [[2.21, 3.18, 6.7], [4.42, 1.49, 6.89], [2.21, 0.06, 6.64], [0.0, 0.0, 8.97], [2.21, 4.66, 8.96], [4.42, 3.14, 8.94], [2.21, 3.13, 11.21], [0.0, 1.56, 11.21], [2.21, 0.0, 11.21], [0.0, 6.25, 13.42], [2.21, 4.69, 13.42], [0.0, 3.13, 13.42], [2.21, 3.13, 15.63], [0.0, 1.56, 15.63], [2.21, 0.0, 15.63], [0.0, 0.0, 17.84], [2.21, 4.69, 17.84], [0.0, 3.13, 17.84], [2.21, 3.13, 20.05], [0.0, 1.56, 20.05], [2.21, 0.0, 20.05], [0.0, 0.01, 22.28], [2.21, 4.69, 22.28], [4.42, 3.13, 22.29], [2.21, 3.13, 24.54], [0.0, 1.56, 24.51], [2.21, 6.25, 24.51], [0.0, 0.04, 26.71], [2.21, 4.69, 26.73], [0.0, 3.2, 26.76], [2.2, 4.24, 48.64], [4.41, 2.79, 49.36], [4.42, 1.62, 47.02], [2.2, 0.15, 46.94], [2.21, 4.7, 44.72], [4.42, 2.99, 44.72], [0.0, 1.57, 42.48], [2.21, 0.13, 42.48], [2.21, 4.7, 40.23], [4.42, 2.99, 40.24], [0.0, 1.57, 37.99], [2.21, 0.13, 37.99], [2.21, 4.7, 35.75], [4.42, 2.99, 35.75], [4.42, 1.55, 33.57], [2.21, 0.12, 33.48], [2.21, 4.72, 31.24], [0.0, 3.01, 31.33], [4.41, 1.85, 29.04], [2.21, 0.02, 28.9]], "relaxed_positions_A": [[2.21, 3.18, 6.7], [4.42, 1.49, 6.89], [2.21, 0.06, 6.64], [0.0, 0.0, 8.97], [2.21, 4.66, 8.96], [4.42, 3.14, 8.94], [2.21, 3.13, 11.21], [0.0, 1.56, 11.21], [2.21, 0.0, 11.21], [0.0, 6.25, 13.42], [2.21, 4.69, 13.42], [0.0, 3.13, 13.42], [2.21, 3.13, 15.63], [0.0, 1.56, 15.63], [2.21, 0.0, 15.63], [0.0, 0.0, 17.84], [2.21, 4.69, 17.84], [0.0, 3.13, 17.84], [2.21, 3.13, 20.05], [0.0, 1.56, 20.05], [2.21, 0.0, 20.05], [-0.0, 0.0, 22.26], [2.21, 4.7, 22.26], [4.42, 3.13, 22.26], [2.21, 3.13, 24.49], [-0.0, 1.56, 24.48], [2.21, 6.26, 24.46], [-0.0, 0.03, 26.64], [2.21, 4.72, 26.62], [-0.0, 3.2, 26.7], [2.2, 4.21, 48.6], [4.41, 2.76, 49.32], [4.42, 1.59, 46.98], [2.2, 0.12, 46.91], [2.21, 4.67, 44.68], [4.42, 2.96, 44.69], [0.0, 1.54, 42.44], [2.21, 0.09, 42.44], [2.21, 4.67, 40.2], [4.42, 2.96, 40.2], [0.0, 1.54, 37.96], [2.21, 0.09, 37.96], [2.21, 4.67, 35.71], [4.42, 2.96, 35.71], [4.42, 1.51, 33.5], [2.21, 0.07, 33.45], [2.21, 4.69, 31.16], [-0.0, 2.97, 31.29], [4.42, 1.82, 28.97], [2.21, -0.02, 28.83]], "largest_force_eV_per_A": 0.019}, "notes_on_the_results": {"warnings": ["In r²SCAN's narrower gaps the two crystals' bands overlap, so charge that passes between them may make the offsets too small."]}, "run_times": ["structure search with the learned potential PET-MAD and D3 (50 atoms): 88 s on 16 vCPUs (AMD EPYC).", "r²SCAN+rVV10 potentials and edges of a bulk crystal in our DFT code, 2 runs (3 to 4 atoms): 5 s each on 16 vCPUs (AMD EPYC).", "HSE06 band edges of a bulk crystal in our DFT code (3 atoms): 26 s on 16 vCPUs (AMD EPYC).", "HSE06 band edges of a bulk crystal in our DFT code (4 atoms): 8 s on 16 vCPUs (AMD EPYC).", "r²SCAN+rVV10 relaxation of a slab in our DFT code, 5 runs (20 to 50 atoms): 27 to 264 s each on 16 vCPUs (Intel Xeon).", "r²SCAN+rVV10 single point of a slab in our DFT code, 5 runs (20 to 50 atoms): 27 to 104 s each on 16 vCPUs (Intel Xeon)."]}